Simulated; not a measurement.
{"formula": "K2La4Cu4S9", "space_group": "C2/m", "property": "band gap", "method": {"name": "HSE06, without phonons or spin–orbit coupling, but for the values that name the coupling", "program": "dft", "known_error": "In our tests on 80 compounds of Cu or Ag, HSE06 missed the measured gap by 0.35 eV on average, and was usually too narrow."}, "notes": ["Coordinates of k are in the reciprocal axes of the conventional cell."], "structure": {"cell": {"a": 13.988, "b": 4.087, "c": 16.809, "beta": 108.37}, "sites": [["K", "4i", 0.0219, 0, 0.7796], ["La", "4i", 0.2172, 0, 0.607], ["La", "4i", 0.3435, 0, 0.9432], ["Cu", "4i", 0.2525, 0, 0.2231], ["Cu", "4i", 0.438, 0, 0.5917], ["S", "2a", 0, 0, 0], ["S", "4i", 0.1385, 0, 0.4227], ["S", "4i", 0.3056, 0, 0.1047], ["S", "4i", 0.3394, 0, 0.7758], ["S", "4i", 0.3933, 0, 0.3472]], "relaxed_in": "r²SCAN", "starting_structure": "a guess, made by putting other elements into another crystal's structure, and relaxing or resizing it with learned potentials"}, "values": {"band_gap_eV": 1.81, "gap_type": "indirect", "valence_top_at": "Γ", "conduction_bottom_at": "zone-boundary point k = (1, 0, 0)", "least_direct_gap_eV": 1.97, "least_direct_gap_at": "zone-boundary point k = (1, 0, 0)", "band_gap_with_spin_orbit_eV": 1.81}, "ground_state": {"method": "r²SCAN", "program": "dft", "energy_above_hull_meV_per_atom": 26, "band_gap_eV": 1.09, "magnetic_order": "none"}, "notes_on_the_results": {"notes": ["Spin–orbit coupling doesn't change the gap in r²SCAN on this structure, and so is taken not to change HSE06's."]}, "run_times": {"this_property": ["HSE06 single point with band energies (19 atoms, 40 k-points, bands at 2 k-points): 33 s on 32 vCPUs (Intel Xeon).", "r²SCAN+SOC single point with band energies (19 atoms, 36 k-points, with a search for the band edges over many further k-points): 66 s on 16 vCPUs (Intel Xeon).", "Together these used 35 vCPU-minutes.", "Of these, the runs added for a study of the band edges with spin–orbit coupling (methods run: r²SCAN+SOC) used 18 vCPU-minutes.", "A calculation may also rest on runs that weren't added for it."]}}